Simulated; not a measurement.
{"formula": "Y3Pd8Zn", "space_group": "R3m", "property": "plasma frequency and Fermi velocity", "method": {"name": "r²SCAN", "program": "The DFT code and BoltzTraP2 26.3.1", "known_error": "In our tests on 28 metals, its plasma frequencies missed the measured ones by 13% in the median and were mostly too high, most of all in the magnets Fe and FeSn, at 1.7 and 2.6 times the measured."}, "notes": ["BoltzTraP2 interpolated the bands from 98 irreducible k-points. The sums over the Fermi surface are at 300 K, without spin–orbit coupling. The plasma frequency is Drude's, unscreened. All electrons are taken to have one mean free path λ, which isn't calculated. Correlations that make electrons heavier are left out."], "structure": {"cell": {"a": 5.358, "c": 26.273}, "sites": [["Y", "3a", 0, 0, 0], ["Y", "3a", 0, 0, 0.1309], ["Y", "3a", 0, 0, 0.5229], ["Pd", "3a", 0, 0, 0.3199], ["Pd", "3a", 0, 0, 0.8202], ["Pd", "9b", 0.1664, 0.8336, 0.4037], ["Pd", "9b", 0.1681, 0.8319, 0.9034], ["Zn", "3a", 0, 0, 0.6486]], "relaxed_in": "r²SCAN", "starting_structure": "a guess, made by putting other elements into a known structure and scaling its cell"}, "values": {"plasma_frequency_eV": 3.13, "rms_fermi_velocity_1e5_m_per_s": 4.27, "resistivity_times_mean_free_path_1e-16_ohm_m2": 22.6, "lowest_plasma_frequency_eV": 3.08, "highest_plasma_frequency_eV": 3.16, "resistivity_times_mean_free_path_along_best_axis_1e-16_ohm_m2": 22.3, "resistivity_times_mean_free_path_along_worst_axis_1e-16_ohm_m2": 23.4}, "ground_state": {"method": "r²SCAN", "program": "dft", "energy_above_hull_meV_per_atom": 146, "magnetic_order": "none"}, "notes_on_the_results": {"notes": ["The plasma frequency is 3.16 eV in the ab plane and 3.08 along c, with a root mean square of 3.13. On their own k-mesh, these sums have 0.37 states per eV and atom at the Fermi level.", "The resistivity times λ is 22.3 × 10⁻¹⁶ Ω m² in the ab plane and 23.4 along c, with a harmonic mean of 22.6."]}, "run_times": {"this_property": ["r²SCAN single point with band energies (12 atoms, 242 k-points, bands at 48 k-points): 35 s on 4 vCPUs (AMD EPYC).", "r²SCAN single point with band energies, 2 runs (12 atoms, 242 k-points): 18 s (bands at 98 k-points) and 36 s (bands at 320 k-points) on 16 vCPUs (AMD EPYC).", "BoltzTraP2, band interpolation and Boltzmann transport, 2 runs (12 atoms): 4 s (9 bands, 48 irreducible k-points) and 4 s (10 bands, 98 irreducible k-points) on 4 vCPUs (AMD EPYC).", "Together these used 17 vCPU-minutes."]}}